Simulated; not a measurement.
{"film": "amorphous In–Sn–Zn oxide (In:Sn:Zn = 3:1:2)", "defect": "an oxygen vacancy", "series": "Oxygen vacancies in amorphous In–Sn–Zn oxide (In:Sn:Zn = 3:1:2), from site to site", "method": "Plane-wave PAW DFT in our DFT code, at the one k-point (¼, ¼, ¼) and at the film's own fixed lattice. r²SCAN found the structures, with the middle of a smooth cutoff at 330 eV in the searches and then at 540 eV. HSE06, DD-PBE0 and HISS are single points at those structures, at 510 eV. DD-PBE0 has 1/ε∞ = 0.251 of exact exchange, by the film's calculated ε∞, and HISS is a double range-separated hybrid. An even number of electrons was relaxed without spin, and then tested for a lower magnetic state in r²SCAN, but in the hybrids only at saddles with a narrow gap. \"HSE06, relaxed\" is no single point, but has each structure converged again in HSE06. At each charge DFT relaxed starting structures about the site, and for a full shell that stayed there a learned potential proposed more. The lowest form at the site was taken, which needn't be the lowest in the cell. Where hops were searched, it then settled, step by step, into any lower minimum that it reaches with its electrons kept, either over less than 0.2 eV or, if that minimum is no hop away, by a way no higher than its lowest hop. Values are for the settled form unless they say otherwise. A vacancy lies at that O site of the perfect film which is left over when all O are matched to those by the least movement, so it can move while trapped electrons stay on some of the same metals. An ionised one often settles at another site, and its main level then includes that move. Annealing, which wasn't done, would let an ionised one find lower sites and the glass close up further about it, and so raise its levels. Where no other start held two electrons, some moved metals or an O by 1 to 3 Å to make room for them, and how fast such a form arises is unknown. A hop moves an O or H by over 1.5 Å to another site, or changes what an H is bonded to. It keeps any trapped electrons at every minimum and saddle on its way, and in r²SCAN has a barrier back of at least 0.15 eV. Its barrier is r²SCAN's highest saddle over the start, with no zero-point energy or correction for images. Where it has several, those within 0.1 eV of that one were tested too, and some lower ones, as where its prefactor is large. Its rate adds the waiting time over any of them that lengthens the wait by a quarter or more in some method. An untested one may still be the slowest. A rate is along that one way, and counts no time in any minimum but the start. A hop's end may fall further. A single hop may be undone, so these aren't the activation energies of diffusion. Climbing-image nudged elastic bands (NEBs) ran towards the likeliest neighbouring minima. A saddle was sought at each hump, and any that converged was relaxed down both sides, until saddles, or NEBs with no hump, joined the two ends, or a few rounds had run. The lowest hops found are given, with each sort of end in turn. Rates are from harmonic transition-state theory with quantum modes and no thermal expansion, times Skodje and Truhlar's tunnelling factor for a parabolic barrier. A prefactor is one saddle's rate divided by exp(−barrier/kT), so it includes the zero-point energy, which the barrier leaves out. Every method's rate has r²SCAN's prefactor, in which any other mode within 15 cm⁻¹ of zero counts as 15. The modes are the whole cell's, at the lower cutoff. Structures and charges are r²SCAN's. A metal counts as bonded to O and to H within 2.65 and 2.45 Å for In, 2.6 and 2.35 Å for Sn and 2.5 and 2.25 Å for Zn. A bond to O is broken or made if it passes that by 0.15 Å on both sides. Coordinates are in Å from the O, the vacant site, the H or the middle of two H.", "film's_making": "The film is modelled by 6 cubic and periodic cells of 145 atoms, with no surface and no hydrogen of their own. They're fully oxidised (In at +3, Sn at +4, Zn at +2), so no cation dopes them, and they have no carriers. A learned potential cooled each from a melt, at 30 K/ps from 1,900 to 700 K, at no pressure. Its cations began mixed at random, and cells so small can't show whether they would separate. r²SCAN relaxed the cells to zero pressure, though a cube keeps a shear stress, mostly of 1 to 2 GPa, and aged them: it put a vacancy (neutral, and +2) or a proton at each O, or a hydride beside each metal atom, relaxed, undid that and relaxed again, and kept forms that were over 0.04 eV lower with no O–O or metal–metal bond. A wider search can still find lower ones. A sputtered or ALD film isn't made so, and its structure may differ.", "known_errors": "A random sample of defects was repeated, across some tens of amorphous oxides of In or Sn with various other cations. At the same structures, 55 r²SCAN barriers differed in VASP by 0.04 eV (root mean square; 5% of their mean). Against the RPA at the same structures, 227 barriers differed by 14% of their mean in r²SCAN, 8% in HSE06, 7% in DD-PBE0 and 18% in HISS (root mean squares). On average r²SCAN's were 7% lower, and HISS's 7% higher. The following tests are of the same methods in amorphous In–Ga–Zn oxides, and not in this film. At 34 sites r²SCAN's search was repeated with twice the effort and another seed. Of their 50 lowest barriers, 37 stayed within 0.05 eV. The rest moved by a median of 24%, and three several-fold, mostly as the defect began in another form. At the full cutoff and with opposite finite differences, 12 hops' r²SCAN prefactors moved by 0.08 of a decade (root mean square; 20%), but the harmonic approximation itself wasn't tested. Converged again in cells eight times as large, in r²SCAN at the lower cutoff, 61 barriers moved by 0.10 eV (root mean square; 12% of their mean), and most where the defect rearranges the film widely. Nine more had saddles whose filled level lay over r²SCAN's conduction edge or within 0.3 eV of it, and at least four of those ionised. Even with their electrons kept at the defect, the nine fell by 25% on average (17% in HSE06 at those structures), and two by over 75%. ", "lab_check": "Nothing that this method gives for defects in this film has been checked against measurements. Against six measured amorphous oxides with Sn or Mg, HSE06's gaps were on average 31% too narrow, and HISS's and DD-PBE0's 12 and 15% off (root mean squares). What follows is of the same method in oxides of In, Ga and Zn alone. We found no measured barrier or rate that is known to be this defect's, so these values are unchecked. Models of films' anneals and transistors' drift that were built on like calculations have missed their tests against measurements.", "cell": {"atoms": "In30 Sn10 Zn20 O85", "side_Å": 12.29, "film's_density_g/cm³": 6.55}, "site": "cell 5, site 95 (In4), an O that was chosen at random, apart from its cell's others", "charges": [{"charge": "+2", "start": {"vacant_O_site_in_the_perfect_film,_which_isn't_the_chosen_one": {"its_metals_(and_how_many_O_each_has)": "Zn at 1.88 Å (4 O), Zn at 1.96 Å (4 O), Zn at 2.12 Å (4 O), In at 2.24 Å (6 O)", "Bader_charge_e": -1.27, "electron's_potential_energy_over_the_mean_at_O_eV": 0.19}}, "search": "36 relaxations at neighbouring places, 94 NEBs and 77 saddles", "hops": [{"hop": "the vacancy moves", "saddles_on_the_way": 3, "film's_change": {"furthest_move": "O by 2.01 Å", "move_over_0.5_Å": "11 O, 6 Zn and 2 In", "bonds_broken": "6 In–O, 1 Sn–O and 4 Zn–O", "bonds_made": "5 In–O, 2 Sn–O and 4 Zn–O"}, "saddle": {"its_unstable_mode_moves_most": "O", "moving_O's_metals": "In at 2.08 Å (5 O), In at 2.11 Å (5 O), In at 2.26 Å (6 O)", "atoms_within_3.5_Å_of_the_moving_O_xyz": "O 0.00 0.00 0.00; In -0.10 1.61 1.32; In 2.03 -0.58 0.01; In -2.09 -0.85 0.21; O -1.58 -0.14 2.26; O 1.95 -0.76 2.10; O -2.83 0.92 -0.51; O 2.12 2.01 0.78; O 1.68 -2.48 -0.90; In -0.05 -1.49 2.82; O -0.86 3.16 0.15; Zn -0.48 0.78 -3.17; O 3.07 0.53 -1.46; O -2.34 -1.96 -1.67", "imaginary_wavenumber_cm⁻¹": 50}, "end": {"metals_about_the_emptied_site": "In2Sn"}, "end_over_the_start_eV": {"r²SCAN": 0.56, "HSE06": 0.5, "DD-PBE0": 0.51, "HISS": 0.47, "HSE06, relaxed": 0.52}, "barrier_eV": {"r²SCAN": 1.03, "HSE06": 1.02, "DD-PBE0": 1.02, "HISS": 1.05, "HSE06, relaxed": 1.01}, "barrier's_range_across_methods": {"eV": 0.04, "percent_of_their_mean": 4}, "zero-point_change_eV": -0.04, "other_saddles_that_slow_it": [{"over_r²SCAN's_highest_eV": {"r²SCAN": -0.02, "HSE06": 0.0, "DD-PBE0": -0.01, "HISS": 0.02}, "imaginary_wavenumber_cm⁻¹": 41, "zero-point_change_eV": -0.04, "prefactor_THz": {"100 °C": 440.0, "250 °C": 430.0, "400 °C": 430.0}}], "rates": {"100 °C": {"prefactor_THz": 380.0, "log10_of_the_rate_per_second": {"r²SCAN": 0.5, "HSE06": 0.6, "DD-PBE0": 0.5, "HISS": 0.0, "HSE06, relaxed": 0.7}, "range_in_decades": 0.7}, "250 °C": {"prefactor_THz": 380.0, "log10_of_the_rate_per_second": {"r²SCAN": 4.5, "HSE06": 4.5, "DD-PBE0": 4.5, "HISS": 4.1, "HSE06, relaxed": 4.6}, "range_in_decades": 0.5}, "400 °C": {"prefactor_THz": 380.0, "log10_of_the_rate_per_second": {"r²SCAN": 6.6, "HSE06": 6.7, "DD-PBE0": 6.7, "HISS": 6.4, "HSE06, relaxed": 6.7}, "range_in_decades": 0.4}}, "notes": ["Its rates count the other saddle given too, while the barrier and the prefactor beside them are those of r²SCAN's highest alone. A height over it is from single points at both saddles, as the search left them, with spin tested only at a narrow gap. Relaxed HSE06 takes HSE06's."]}, {"hop": "the vacancy moves", "saddles_on_the_way": 4, "film's_change": {"furthest_move": "O by 2.18 Å", "move_over_0.5_Å": "15 O, 6 Zn and 3 In", "bonds_broken": "6 In–O, 1 Sn–O and 7 Zn–O", "bonds_made": "7 In–O, 2 Sn–O and 6 Zn–O"}, "saddle": {"its_unstable_mode_moves_most": "O", "moving_O's_metals": "Zn at 1.94 Å (5 O), In at 2.09 Å (5 O)", "atoms_within_3.5_Å_of_the_moving_O_xyz": "O 0.00 0.00 0.00; Zn 0.83 -0.29 1.73; In 0.81 -0.24 -1.91; In -2.09 0.76 -1.65; Sn 0.06 2.73 0.91; O -1.78 2.27 -0.11; O -0.23 1.51 -2.47; O -1.85 -0.86 2.12; O 1.84 2.49 -0.30; O 0.97 1.70 2.43; O 0.68 -2.42 -1.89; O -3.18 -0.15 -0.05; In -2.54 1.15 1.63; O 2.99 0.08 1.24; O 1.54 -2.25 1.81; In 1.03 -3.25 0.04; O -1.63 -0.92 -2.93", "imaginary_wavenumber_cm⁻¹": 91}, "end": {"metals_about_the_emptied_site": "InSnZn"}, "end_over_the_start_eV": {"r²SCAN": 0.84, "HSE06": 0.93, "DD-PBE0": 0.94, "HISS": 1.18, "HSE06, relaxed": 0.94}, "barrier_eV": {"r²SCAN": 1.34, "HSE06": 1.49, "DD-PBE0": 1.5, "HISS": 1.83, "HSE06, relaxed": 1.5}, "barrier's_range_across_methods": {"eV": 0.49, "percent_of_their_mean": 32}, "zero-point_change_eV": -0.11, "rates": {"100 °C": {"prefactor_THz": 5400.0, "log10_of_the_rate_per_second": {"r²SCAN": -2.4, "HSE06": -4.4, "DD-PBE0": -4.6, "HISS": -9.0, "HSE06, relaxed": -4.5}, "range_in_decades": 6.6}, "250 °C": {"prefactor_THz": 3800.0, "log10_of_the_rate_per_second": {"r²SCAN": 2.7, "HSE06": 1.2, "DD-PBE0": 1.1, "HISS": -2.0, "HSE06, relaxed": 1.2}, "range_in_decades": 4.7}, "400 °C": {"prefactor_THz": 3200.0, "log10_of_the_rate_per_second": {"r²SCAN": 5.5, "HSE06": 4.4, "DD-PBE0": 4.3, "HISS": 1.8, "HSE06, relaxed": 4.3}, "range_in_decades": 3.7}}, "notes": ["Its prefactor is unusually large, as the modes are much softer at the saddle. The harmonic rate may be too high, or another of its saddles may limit it."]}, {"hop": "the vacancy moves", "saddles_on_the_way": 2, "film's_change": {"furthest_move": "O by 3.01 Å", "move_over_0.5_Å": "14 O, 7 Zn, 1 In and 1 Sn", "bonds_broken": "8 In–O, 2 Sn–O and 7 Zn–O", "bonds_made": "9 In–O, 2 Sn–O and 7 Zn–O"}, "saddle": {"its_unstable_mode_moves_most": "O", "moving_O's_metals": "Sn at 1.94 Å (5 O), In at 2.08 Å (5 O)", "atoms_within_3.5_Å_of_the_moving_O_xyz": "O 0.00 0.00 0.00; Sn -1.75 0.75 -0.37; In 1.13 -1.54 -0.82; O 2.07 -1.66 1.01; O -1.27 1.04 -2.32; O 2.49 1.10 1.00; O -2.41 0.40 1.63; Zn 1.90 -0.32 2.45; Sn 2.51 1.65 -0.90; O 2.71 -0.24 -1.69; O 0.30 -1.54 -2.89; O -3.19 -0.72 -0.55; O 0.50 1.00 3.17; In -2.42 -2.27 0.90; In 1.32 2.56 1.91", "imaginary_wavenumber_cm⁻¹": 100}, "end": {"metals_about_the_emptied_site": "InSn2"}, "end_over_the_start_eV": {"r²SCAN": 1.23, "HSE06": 1.24, "DD-PBE0": 1.25, "HISS": 1.29, "HSE06, relaxed": 1.24}, "barrier_eV": {"r²SCAN": 2.51, "HSE06": 2.58, "DD-PBE0": 2.6, "HISS": 2.74, "HSE06, relaxed": 2.59}, "barrier's_range_across_methods": {"eV": 0.23, "percent_of_their_mean": 9}, "zero-point_change_eV": -0.03, "rates": {"100 °C": {"prefactor_THz": 250.0, "log10_of_the_rate_per_second": {"r²SCAN": -19.6, "HSE06": -20.5, "DD-PBE0": -20.7, "HISS": -22.7, "HSE06, relaxed": -20.5}, "range_in_decades": 3.1}, "250 °C": {"prefactor_THz": 260.0, "log10_of_the_rate_per_second": {"r²SCAN": -9.8, "HSE06": -10.5, "DD-PBE0": -10.6, "HISS": -12.0, "HSE06, relaxed": -10.5}, "range_in_decades": 2.2}, "400 °C": {"prefactor_THz": 260.0, "log10_of_the_rate_per_second": {"r²SCAN": -4.4, "HSE06": -4.9, "DD-PBE0": -5.0, "HISS": -6.1, "HSE06, relaxed": -4.9}, "range_in_decades": 1.7}}}]}, {"charge": "0", "start": {"vacant_O_site_in_the_perfect_film": {"its_metals_(and_how_many_O_each_has)": "In at 2.06 Å (5 O), In at 2.22 Å (5 O), In at 2.26 Å (6 O), In at 2.36 Å (6 O)", "Bader_charge_e": -1.27, "electron's_potential_energy_over_the_mean_at_O_eV": -0.14}, "trapped_electrons": {"of_the_highest_filled_level": "In with 4 O has 25% (and gains 0.78 e), In with 5 O has 8% (and gains 0.24 e)", "closest_of_those_metals": "In–In at 2.98 Å, against 3.28 in the perfect film"}}, "search": "13 relaxations at neighbouring places, 16 NEBs and 16 saddles", "ionising": "It can give electrons to the conduction band. In r²SCAN the lowest such way found has its top 0.14 eV over the start. That is only an upper bound, and has no rate, since the band lies well over its true edge at this k-point. That way is lower than any hop that was found at this charge, so in r²SCAN it would probably ionise first.", "hops": [{"hop": "the vacancy moves", "saddles_on_the_way": 2, "film's_change": {"furthest_move": "O by 3.51 Å", "move_over_0.5_Å": "3 O", "bonds_broken": "3 In–O and 1 Sn–O", "bonds_made": "6 In–O"}, "saddle": {"its_unstable_mode_moves_most": "O", "moving_O's_metals": "In at 2.03 Å (5 O), Zn at 2.12 Å (5 O), In at 2.17 Å (6 O)", "atoms_within_3.5_Å_of_the_moving_O_xyz": "O 0.00 0.00 0.00; In -1.15 1.55 -0.61; Zn 1.63 -1.17 -0.69; In 1.04 0.81 1.72; O -0.32 -0.75 2.59; O 0.30 -2.03 -1.80; O 2.26 -0.96 1.21; O -1.37 0.36 -2.46; O -0.57 2.23 1.77; In -2.25 -0.78 1.79; Sn -1.66 -1.58 -1.96; O -2.79 1.01 0.73; O 2.84 0.00 -1.80", "imaginary_wavenumber_cm⁻¹": 64}, "end": {"trapped_electrons": {"of_the_highest_filled_level": "In with 4 O has 16% (and gains 0.48 e), Sn with 5 O has 16% (and gains 0.61 e)", "closest_of_those_metals": "In–Sn at 2.99 Å, against 3.65 in the perfect film"}, "metals_about_the_emptied_site": "In2Sn"}, "end_over_the_start_eV": {"r²SCAN": -0.01, "HSE06": 0.09, "DD-PBE0": 0.08, "HISS": 0.19, "HSE06, relaxed": 0.08}, "barrier_eV": {"r²SCAN": 1.45, "HSE06": 1.48, "DD-PBE0": 1.49, "HISS": 1.59, "HSE06, relaxed": 1.47}, "barrier's_range_across_methods": {"eV": 0.14, "percent_of_their_mean": 10}, "zero-point_change_eV": -0.04, "rates": {"100 °C": {"prefactor_THz": 24.0, "log10_of_the_rate_per_second": {"HSE06": -6.6, "DD-PBE0": -6.7, "HISS": -8.2, "HSE06, relaxed": -6.5}, "range_in_decades": 1.7}, "250 °C": {"prefactor_THz": 22.0, "log10_of_the_rate_per_second": {"HSE06": -0.9, "DD-PBE0": -1.0, "HISS": -2.0, "HSE06, relaxed": -0.8}, "range_in_decades": 1.2}, "400 °C": {"prefactor_THz": 21.0, "log10_of_the_rate_per_second": {"HSE06": 2.3, "DD-PBE0": 2.2, "HISS": 1.4, "HSE06, relaxed": 2.3}, "range_in_decades": 0.9}}, "notes": ["At the saddle, in r²SCAN, the highest filled level lies over the conduction edge or within 0.3 eV of it, so in a larger cell the band may take its electrons."]}], "notes": ["The search went on past any minimum in which its electrons stayed on the same two metals, or in the same lone pair of a Sn, Sb or Ge, and counted that as its own site."]}], "note_on_the_runs": "A run of rough relaxations has up to four, with the time of all and the steps of the longest.", "run_times": ["rough r²SCAN relaxations of a search, in our DFT code, 17 runs (144 atoms): 89 to 1,502 s each on 4 vCPUs (AMD EPYC, Intel Xeon).", "rough r²SCAN bands, with their saddles and descents, in our DFT code, 110 runs (144 atoms): 118 to 4,633 s each on 4 vCPUs (AMD EPYC, Intel Xeon).", "r²SCAN saddle search and single point, in our DFT code, 5 runs (144 atoms): 146 to 208 s each on 8 vCPUs (AMD EPYC).", "single points in HSE06, DD-PBE0, HISS, with the search for lower states, in our DFT code, 8 runs (144 atoms): 35 to 125 s each on one H100.", "HSE06 saddle search and single point, in our DFT code, 4 runs (144 atoms): 26 to 40 s each on one H100.", "r²SCAN relaxation and single point, in our DFT code, 4 runs (144 atoms): 122 to 184 s each on 8 vCPUs (AMD EPYC).", "HSE06 relaxation and single point, in our DFT code, 4 runs (144 atoms): 21 to 26 s each on one H100.", "the whole cell's rough r²SCAN force constants, by finite differences, in our DFT code, 7 runs (144 atoms): 129 to 173 s each on one H100.", "single points in r²SCAN, HSE06, DD-PBE0, HISS, with the search for lower states, in our DFT code, 3 runs (144 atoms): 37 to 39 s each on one H100."]}